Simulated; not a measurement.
{"material": "P4/nmm CaHI(001) on F-43m GaSb(100)", "family": "junctions of semiconductors and insulators", "design": {"substrate": "GaSb", "film": "CaHI", "fit": 1}, "method": "One abrupt interface between two stoichiometric slabs in vacuum, at 0 K, with the film strained to the substrate. Each crystal was relaxed beforehand in r²SCAN+rVV10 in VASP. The learned potential PET-MAD ranked its faces and endings, and with D3 chose the arrangement, and but for a ferromagnet set the film's thinning and inner displacements and each slab's far face, which DFT holds as they are. r²SCAN+rVV10 in our DFT code (PAW, 480 eV, dipole correction) relaxed up to 6 Å on each side of the interface, and the same atoms of each slab alone, for up to three pairs of endings. The values are those of the pair with the highest work of separation less what its two cuts cost in the potential. Band edges are those of the unstrained bulk crystals in HSE06, plus any spin–orbit shift from r²SCAN in VASP, lined up by the atoms' potentials in each slab's middle, and followed to the interface along any field there.", "check_against_measurements": {"summary": "The valence offsets were compared with published measurements on 103 pairs, whatever face was measured, and the conduction offsets on 40, many of them derived from measured gaps. They were 0.91 and 0.93 eV off (root mean square). Half of the valence offsets were within 0.38 eV, but 19 missed by over 1 eV, and the worst by 3.9 eV. Sorted afterwards, those with a face that is said to be made neutral by a partly filled plane, or with a warning of a field, did no better than predicting no change, and those with a gap of over 6 eV were about 1.2 eV off. The work and the dipole are unchecked. About a fifth of the library was added after this comparison: most of its magnets, ordered alloys and semimetals, every crystal of over 24 atoms, and those with Pr, Nd or a noble gas.", "properties": {"valence offset": {"bar": "missed, with a mean error in a change of 0.92 eV, against a bar of 0.35 and 1.76 for predicting no change", "least_change_taken_as_resolved": "0.95 eV"}, "conduction offset": {"bar": "missed, with a mean error in a change of 0.70 eV, against a bar of 0.35 and 1.42 for predicting no change", "least_change_taken_as_resolved": "0.95 eV"}}}, "known_limit": "Where a line on other endings gives only their values, their warnings weren't printed. Such an ending may have a field, charge in its bands, next to no gap or rearranged atoms, as about half of those in a test of junctions did. Our DFT code often warns that a k-mesh, which is shifted off Γ, lacks the crystal's symmetry. For 107 bulk crystals with that warning, the HSE06 gaps were within 0.1 eV of VASP's. Its effect on the slabs is untested.", "warnings": ["GaSb's bare levels, and so the dipole, are those of its partly filled plane, and may be far from a real surface's.", "Nothing tests whether the two crystals would react, or whether this interface could be grown. Other faces, endings or oxygen contents can give very different values."], "caution": "Some of these results are doubtful; see the notes after them.", "substrate": {"formula": "GaSb", "space_group": "F-43m", "lattice_lengths_A": [6.11, 6.11, 6.11], "face": "(100)", "cells_in_the_ending": 2, "outer_planes_before_relaxing": "Ga, Sb₂ at 1.5 Å", "hse06_gap_eV": 0.61, "spin_orbit_coupling_included": true, "bare_ionisation_energy_eV": 4.34, "bare_electron_affinity_eV": 3.73}, "film": {"formula": "CaHI", "space_group": "P4/nmm", "lattice_lengths_A": [4.012, 4.012, 8.758], "face": "(001)", "cells_in_the_ending": 1, "outer_planes_before_relaxing": "I, Ca at 1.6 Å, H₂ at 2.8 Å", "hse06_gap_eV": 3.91, "spin_orbit_coupling_included": true, "bare_ionisation_energy_eV": 6.51, "bare_electron_affinity_eV": 2.6}, "fit": "5 cells of CaHI(001) on 4 of GaSb(100), with [2-10] along [01-1], in 74.7 Å² and 154 atoms; the film is strained by −3.7% and −3.7% in the plane and +6.3% along its normal", "values": {"valence_offset_eV": -2.4, "conduction_offset_eV": 0.9, "work_of_separation_J_per_m2": 0.19, "shortest_distance_across_A": 3.63, "interface_dipole_eV": -0.22, "alignment": "straddling (type I), with the lower conduction edge in GaSb and the higher valence edge in GaSb"}, "standard_errors": {}, "definitions": {"valence_offset_eV": "The film's valence edge less the substrate's.", "conduction_offset_eV": "The film's conduction edge less the substrate's.", "work_of_separation_J_per_m2": "The energy to part the interface into two relaxed slabs, with the film still strained.", "shortest_distance_across_A": "The shortest distance between an atom of the substrate and one of the film.", "interface_dipole_eV": "How far joining raises the film's levels against the substrate's, from where a common vacuum level puts them."}, "search": ["the learned potential PET-MAD, with D3's dispersion, relaxed 32 placings of 2 pairs of endings, and has a work of separation of 0.19 J/m² for this one", "GaSb(100) is made neutral by a partly filled outer plane, and ends, before relaxing and in 2 cells of its face, in Ga, Sb₂ at 1.5 Å", "CaHI ends, before relaxing and in one cell of its face, in I, Ca at 1.6 Å, H₂ at 2.8 Å"], "other_endings": ["in the same DFT with GaSb ending in Sb, Ga₂ at 1.5 Å, which ranks 0.34 J/m² behind: valence offset −1.53 eV, conduction offset +1.77 eV, dipole −0.05 eV and work of separation 0.13 J/m²"], "bonding": "shortest distance across 3.63 Å (I–Ga, the film's atom first); contacts within 1.17 times their covalent radii and 0.7 Å of both atoms' shortest: none", "structure": {"cell_A": [[0.0, 8.64, 0.0], [-8.64, 0.0, 0.0], [0.0, 0.0, 64.0]], "symbols": "Ga Sb Sb Ga Ga Sb Sb Ga Ga Sb Sb Ga Ga Sb Sb Ga Ga Sb Sb Ga Ga Sb Sb Ga Ga Sb Sb Ga Ga Sb Sb Ga Ga Sb Sb Ga Ga Sb Sb Ga Ga Sb Sb Ga Ga Sb Sb Ga Ga Sb Sb Ga Ga Sb Sb Ga Ga Sb Sb Ga Ga Sb Sb Ga I Ca H H Ca I I Ca H H Ca I I Ca H H Ca I I Ca H H Ca I I Ca H H Ca I I Ca H H Ca I I Ca H H Ca I I Ca H H Ca I I Ca H H Ca I I Ca H H Ca I I Ca H H Ca I I Ca H H Ca I I Ca H H Ca I I Ca H H Ca I I Ca H H Ca I", "substrate_atoms": 64, "positions_from_the_learned_potential_A": [[-4.31, 4.32, 7.03], [-6.8, 4.32, 7.15], [-1.82, 4.32, 7.15], [-2.16, 6.48, 8.75], [-2.16, 2.16, 8.75], [-8.64, 2.15, 10.33], [-0.0, 6.49, 10.33], [-0.0, 0.0, 11.84], [-0.0, 4.32, 11.84], [-6.48, 4.32, 13.37], [-2.16, 4.32, 13.37], [-6.48, 2.16, 14.9], [-6.48, 6.48, 14.9], [-0.0, 2.16, 16.43], [-0.0, 6.48, 16.43], [-4.32, 4.32, 17.95], [0.0, 4.32, 17.95], [-6.48, 4.32, 19.48], [-2.16, 4.32, 19.48], [-6.48, 2.16, 21.01], [-2.16, 2.16, 21.01], [0.0, 2.16, 22.54], [-0.0, 6.48, 22.54], [-4.32, 4.32, 24.06], [0.0, 4.32, 24.06], [-6.49, 4.3, 25.58], [-2.15, 4.32, 25.59], [-2.12, 6.5, 27.12], [-2.17, 2.17, 27.18], [-0.03, 1.82, 28.8], [-8.61, 6.83, 28.73], [-8.63, 4.33, 28.96], [-8.63, 8.64, 7.03], [-2.48, 0.0, 7.15], [-6.14, 8.64, 7.15], [-6.48, 2.16, 8.75], [-6.48, 6.48, 8.75], [-4.32, 6.47, 10.33], [-4.32, 2.17, 10.33], [-4.32, 4.32, 11.84], [-4.32, 0.0, 11.84], [-2.16, 0.0, 13.37], [-6.48, 0.0, 13.37], [-2.16, 6.48, 14.9], [-2.16, 2.16, 14.9], [-4.32, 6.48, 16.43], [-4.32, 2.16, 16.43], [0.0, 0.0, 17.95], [-4.32, 0.0, 17.95], [-2.16, 8.64, 19.48], [-6.48, 0.0, 19.48], [-2.16, 6.48, 21.01], [-6.48, 6.48, 21.01], [-4.32, 6.48, 22.54], [-4.32, 2.16, 22.54], [0.0, 0.0, 24.06], [-4.32, 0.0, 24.06], [-2.16, 0.03, 25.58], [-6.47, 0.01, 25.58], [-6.52, 2.15, 27.17], [-6.48, 6.47, 27.12], [-4.29, 6.14, 28.69], [-4.36, 2.5, 28.77], [-4.33, 8.64, 28.89], [-3.8, 8.63, 56.97], [-2.94, 2.58, 55.32], [-4.67, 1.72, 54.06], [-2.07, 0.85, 54.06], [-3.8, 8.63, 52.8], [-2.94, 2.58, 51.14], [-3.8, 8.63, 47.68], [-2.94, 2.58, 46.02], [-4.66, 1.72, 44.75], [-2.07, 0.85, 44.75], [-3.8, 8.63, 43.49], [-2.94, 2.58, 41.82], [-3.8, 8.63, 38.37], [-2.94, 2.58, 36.72], [-4.67, 1.72, 35.47], [-2.07, 0.85, 35.47], [-3.8, 8.64, 34.22], [-2.92, 2.59, 32.58], [-0.34, 1.72, 56.97], [-8.12, 4.31, 55.32], [-1.21, 3.45, 54.06], [-7.26, 2.58, 54.06], [-0.34, 1.72, 52.8], [-8.12, 4.31, 51.14], [-0.34, 1.72, 47.68], [-8.12, 4.31, 46.02], [-1.21, 3.45, 44.75], [-7.26, 2.58, 44.75], [-0.34, 1.72, 43.49], [-8.12, 4.31, 41.82], [-0.34, 1.72, 38.37], [-8.12, 4.31, 36.73], [-1.2, 3.45, 35.47], [-7.26, 2.58, 35.46], [-0.34, 1.72, 34.2], [-8.12, 4.32, 32.53], [-2.07, 5.18, 56.97], [-1.21, 7.77, 55.32], [-2.94, 6.9, 54.06], [-0.35, 6.04, 54.06], [-2.07, 5.18, 52.8], [-1.21, 7.77, 51.14], [-2.07, 5.18, 47.68], [-1.21, 7.77, 46.02], [-2.94, 6.9, 44.75], [-0.34, 6.04, 44.75], [-2.07, 5.18, 43.49], [-1.21, 7.77, 41.82], [-2.07, 5.18, 38.37], [-1.21, 7.77, 36.73], [-2.94, 6.91, 35.48], [-0.34, 6.04, 35.46], [-2.07, 5.18, 34.22], [-1.23, 7.77, 32.55], [-7.26, 6.9, 56.97], [-6.39, 0.86, 55.32], [-8.12, 8.63, 54.06], [-5.53, 7.77, 54.06], [-7.26, 6.9, 52.8], [-6.39, 0.86, 51.14], [-7.26, 6.9, 47.68], [-6.39, 0.86, 46.02], [-8.12, 8.63, 44.75], [-5.53, 7.77, 44.75], [-7.26, 6.9, 43.49], [-6.39, 0.86, 41.82], [-7.26, 6.9, 38.37], [-6.4, 0.85, 36.73], [-8.12, 8.63, 35.46], [-5.54, 7.77, 35.47], [-7.26, 6.91, 34.21], [-6.39, 0.85, 32.52], [-5.53, 3.45, 56.97], [-4.67, 6.04, 55.32], [-6.39, 5.17, 54.06], [-3.8, 4.31, 54.06], [-5.53, 3.45, 52.8], [-4.66, 6.04, 51.14], [-5.53, 3.45, 47.68], [-4.66, 6.04, 46.02], [-6.39, 5.17, 44.75], [-3.8, 4.31, 44.75], [-5.53, 3.45, 43.49], [-4.66, 6.04, 41.82], [-5.53, 3.45, 38.37], [-4.67, 6.04, 36.72], [-6.41, 5.17, 35.47], [-3.8, 4.3, 35.48], [-5.53, 3.44, 34.21], [-4.67, 6.03, 32.62]], "relaxed_positions_A": [[-4.31, 4.32, 7.03], [-6.8, 4.32, 7.15], [-1.82, 4.32, 7.15], [-2.16, 6.48, 8.75], [-2.16, 2.16, 8.75], [-8.64, 2.15, 10.33], [-0.0, 6.49, 10.33], [0.0, 0.0, 11.84], [0.0, 4.32, 11.84], [-6.48, 4.32, 13.37], [-2.16, 4.32, 13.37], [-6.48, 2.16, 14.9], [-6.48, 6.48, 14.9], [0.0, 2.16, 16.43], [0.0, 6.48, 16.43], [-4.32, 4.32, 17.95], [0.0, 4.32, 17.95], [-6.48, 4.32, 19.48], [-2.16, 4.32, 19.48], [-6.48, 2.16, 21.01], [-2.16, 2.16, 21.01], [0.0, 2.16, 22.54], [0.0, 6.48, 22.54], [-4.32, 4.32, 24.06], [0.0, 4.32, 24.06], [-6.49, 4.31, 25.59], [-2.15, 4.32, 25.6], [-2.13, 6.49, 27.14], [-2.17, 2.17, 27.17], [-0.02, 1.78, 28.82], [-8.62, 6.86, 28.78], [-8.63, 4.32, 28.97], [-8.63, 8.64, 7.03], [-2.48, 0.0, 7.15], [-6.14, 8.64, 7.15], [-6.48, 2.16, 8.75], [-6.48, 6.48, 8.75], [-4.32, 6.47, 10.33], [-4.32, 2.17, 10.33], [-4.32, 4.32, 11.84], [-4.32, 0.0, 11.84], [-2.16, 0.0, 13.37], [-6.48, 0.0, 13.37], [-2.16, 6.48, 14.9], [-2.16, 2.16, 14.9], [-4.32, 6.48, 16.43], [-4.32, 2.16, 16.43], [0.0, 0.0, 17.95], [-4.32, 0.0, 17.95], [-2.16, 8.64, 19.48], [-6.48, 0.0, 19.48], [-2.16, 6.48, 21.01], [-6.48, 6.48, 21.01], [-4.32, 6.48, 22.54], [-4.32, 2.16, 22.54], [0.0, 0.0, 24.06], [-4.32, 0.0, 24.06], [-2.17, 0.02, 25.59], [-6.47, -0.0, 25.59], [-6.51, 2.15, 27.16], [-6.48, 6.47, 27.13], [-4.3, 6.11, 28.75], [-4.35, 2.54, 28.79], [-4.33, 8.64, 28.92], [-3.8, 8.63, 56.98], [-2.94, 2.58, 55.33], [-4.67, 1.72, 54.07], [-2.07, 0.85, 54.07], [-3.8, 8.63, 52.81], [-2.94, 2.58, 51.15], [-3.8, 8.63, 47.69], [-2.94, 2.58, 46.03], [-4.67, 1.72, 44.76], [-2.07, 0.85, 44.76], [-3.8, 8.63, 43.5], [-2.94, 2.58, 41.83], [-3.8, 8.63, 38.38], [-2.93, 2.58, 36.74], [-4.67, 1.72, 35.48], [-2.07, 0.86, 35.48], [-3.8, 8.64, 34.23], [-2.92, 2.59, 32.6], [-0.35, 1.72, 56.98], [-8.12, 4.31, 55.33], [-1.21, 3.45, 54.07], [-7.26, 2.58, 54.07], [-0.34, 1.72, 52.81], [-8.12, 4.31, 51.15], [-0.35, 1.72, 47.69], [-8.12, 4.31, 46.03], [-1.21, 3.45, 44.76], [-7.26, 2.58, 44.76], [-0.34, 1.72, 43.5], [-8.12, 4.31, 41.83], [-0.35, 1.72, 38.38], [-8.12, 4.31, 36.75], [-1.2, 3.45, 35.48], [-7.26, 2.58, 35.47], [-0.34, 1.71, 34.21], [-8.11, 4.32, 32.56], [-2.07, 5.17, 56.98], [-1.21, 7.77, 55.33], [-2.94, 6.9, 54.07], [-0.35, 6.04, 54.07], [-2.07, 5.17, 52.81], [-1.21, 7.77, 51.15], [-2.07, 5.17, 47.69], [-1.21, 7.77, 46.03], [-2.94, 6.9, 44.76], [-0.34, 6.04, 44.76], [-2.07, 5.17, 43.5], [-1.21, 7.77, 41.83], [-2.07, 5.17, 38.38], [-1.21, 7.77, 36.74], [-2.93, 6.91, 35.49], [-0.34, 6.04, 35.48], [-2.07, 5.18, 34.24], [-1.23, 7.77, 32.58], [-7.26, 6.9, 56.98], [-6.39, 0.86, 55.33], [-8.12, 8.63, 54.07], [-5.53, 7.77, 54.07], [-7.26, 6.9, 52.81], [-6.39, 0.86, 51.15], [-7.26, 6.9, 47.69], [-6.39, 0.86, 46.03], [-8.12, 8.63, 44.76], [-5.53, 7.76, 44.76], [-7.26, 6.9, 43.5], [-6.39, 0.86, 41.83], [-7.26, 6.9, 38.38], [-6.4, 0.85, 36.75], [-8.12, 8.64, 35.48], [-5.54, 7.78, 35.49], [-7.26, 6.91, 34.22], [-6.38, 0.84, 32.53], [-5.53, 3.45, 56.98], [-4.67, 6.04, 55.33], [-6.39, 5.17, 54.07], [-3.8, 4.31, 54.07], [-5.53, 3.45, 52.81], [-4.67, 6.04, 51.15], [-5.53, 3.45, 47.69], [-4.66, 6.04, 46.03], [-6.39, 5.17, 44.76], [-3.8, 4.31, 44.76], [-5.53, 3.45, 43.5], [-4.67, 6.04, 41.83], [-5.53, 3.45, 38.38], [-4.67, 6.04, 36.73], [-6.41, 5.17, 35.48], [-3.8, 4.3, 35.49], [-5.53, 3.43, 34.23], [-4.67, 6.03, 32.66]], "largest_force_eV_per_A": 0.029}, "notes_on_the_results": {"warnings": ["The interface has rearranged, moving an atom of Ga in GaSb by 1.3 Å. The work includes that, and another search could end elsewhere."]}, "run_times": ["structure search with the learned potential PET-MAD and D3 (154 atoms): 334 s on 16 vCPUs (AMD EPYC).", "r²SCAN+rVV10 potentials and edges of a bulk crystal in our DFT code, 2 runs (2 to 6 atoms): 4 s each on 16 vCPUs (AMD EPYC).", "HSE06 band edges of a bulk crystal in our DFT code, 2 runs (2 to 6 atoms): 8 to 10 s each on 16 vCPUs (AMD EPYC).", "r²SCAN+rVV10 relaxation of a slab in our DFT code, 5 runs (64 to 154 atoms): 59 to 603 s each on 16 vCPUs (AMD EPYC, Intel Xeon).", "r²SCAN+rVV10 single point of a slab in our DFT code, 4 runs (64 to 154 atoms): 77 to 503 s each on 16 vCPUs (AMD EPYC, Intel Xeon).", "r²SCAN+rVV10 single point of a slab in our DFT code (154 atoms): 477 s on 60 vCPUs (AMD EPYC)."]}